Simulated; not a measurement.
{"property": "ideal shear strength", "host": "GaAs", "host_structure": "zinc-blende", "load": "shear on (1 1 1) along [1 1 -2]", "guest": "S on 1 of 8 As sites", "cell": "Ga8As7S", "series": ["The ideal strength of zinc-blende GaAs in shear on (1 1 1) along [1 1 -2], with a guest on 1 of 8 As sites", "The ideal strength of zinc-blende GaAs in shear on (1 1 1) along [1 1 -2], by its share of S on As sites"], "definition": "The crystal's (1 1 1) planes, whose normal is z, are sheared evenly towards [1 1 -2], which is x, with its atoms and the other five stresses relaxed. The guests form an ordered, neutral superlattice, whether or not so much would dissolve. Its planes of guests can set the peak, so a random solution's strength may be quite different. The ideal strength is the first peak of the true stress against the engineering strain, along a path that keeps the cell's periodicity and the symmetry that the load leaves. It is an upper bound for a crystal with no defects, and real ones usually fail far below it.", "method": "r²SCAN, PBEsol and RPBE each relaxed the crystal and followed its own path, in VASP 6.6.1 (a patched build), in a cell of 16 atoms with 216 k-points and Gaussian smearing of 0.1 eV. All values are from plane waves to 600 eV and the PAW datasets Ga_h, As_d and S_h. Stresses were corrected for the basis's Pulay stress. An optimiser of ours relaxed whatever the load's symmetry leaves free, until what was left should change the stress by about 1% or 0.02 GPa, though a point, even the peak, can be some 6% high where the crystal is about to give way. The highest point was then nudged, within that symmetry, and relaxed again more tightly. A fall of under 2% or 0.1 GPa isn't counted as a peak. The peak is the highest calculated point, so its strain can be off by half a step, and its stress can be about 2% low. HSE06 is a single point at r²SCAN's peak, on 8 k-points. Its stress is the slope of its energy along that path, with r²SCAN's change to the finer mesh added, so it only estimates its own peak. The runs had no spin, and at the highest stress a start from parallel moments found no lower state. With no load, the cell was also relaxed from a shake, which found nothing over 0.015 eV lower. It was then relaxed with each unlike bond of the guest pulled open by 1 Å, and with two open, which found nothing over 0.01 eV lower. The pure host's path, on its own usual k-mesh, was tested near its highest stress, and further back if it was unstable there. The test took the phonons by finite displacements (Phonopy), at the 16 wavevectors of a supercell of 32 atoms with 64 k-points, and long waves in every direction from the elastic constants under that stress. It misses instabilities at other wavevectors, and any that has healed by that strain. Wavevectors are in the conventional cell's reciprocal vectors. Gaps are those on the k-mesh. There is no spin–orbit coupling, zero-point motion or temperature.", "known_errors": "Values of this sort haven't been checked against measurements. In a sample of cases, a finer k-mesh with less smearing moved most peaks by under 1%, but several metals' by up to 7%. Where a curve pauses, the mesh can also decide whether that pause counts as the first peak, and so change the value severalfold. Single points in a second code, our DFT code, on the same structures gave most peak stresses within 2%, and all over 1 GPa within 6%. Where PBEsol's peak was estimated in the same way as HSE06's, as a test, it missed that functional's own by 1% at the median, but by over 10% in a few cases. With free carriers the first slope is less certain than the peak. On the finer mesh with less smearing it rose by 6% with B in Si, though it didn't move with Si in AlN.", "doubts": ["Some of these results are doubtful; see the notes after them."], "peak_stress_GPa": {"r2SCAN": 5.28, "PBEsol": 3.86, "RPBE": 4.24, "HSE06": 5.31}, "agreement": "The methods span 1.45 GPa, or 31% of their mean size.", "strain_at_the_peak_percent": {"r2SCAN": 40.2, "PBEsol": 35.0, "RPBE": 35.9}, "how_the_path_ends": {"r2SCAN": "The stress falls steeply or the crystal gives way between the peak and a strain of 41.1%.", "PBEsol": "The stress passes through a smooth peak.", "RPBE": "The stress falls steeply or the crystal gives way between the peak and a strain of 36.8%."}, "earlier_instability": "Whether a distortion that the path forbids sets in earlier wasn't tested. In r²SCAN, in the pure host, no tested phonon or long wave is clearly unstable at a strain of 28.0%, where the stress is 97% of its highest.", "pure_host_peak_stress_on_the_same_k_points_GPa": {"r2SCAN": 6.35, "PBEsol": 5.04, "RPBE": 5.3}, "change_from_the_pure_host_percent": {"r2SCAN": -16.9, "PBEsol": -23.4, "RPBE": -20.1}, "agreement_on_the_change": "The methods agree on the sign. They span 6.5 percentage points, or 32% of their mean size.", "unstrained_crystal": {"space_group": "F-43m (216)", "conventional_cell_to_which_the_indices_refer_as_a_mean_over_the_supercell": {"r2SCAN": {"a_ang": 5.682}, "PBEsol": {"a_ang": 5.671}, "RPBE": {"a_ang": 5.826}}, "volume_that_the_guest_adds_good_to_about_1_r2SCAN_ang3": 2.3, "structure_r2SCAN": {"cell_ang": [[-2.32, 4.018, 6.561], [-2.32, -4.018, 6.561], [4.639, 0.0, 6.561]], "atoms_ang": ["Ga 0.000 0.000 -0.012", "Ga 2.331 0.000 3.285", "As 2.316 0.000 5.744", "Ga -1.166 -2.019 3.285", "As -1.158 -2.006 5.744", "Ga 1.162 -2.012 6.560", "As 1.158 -2.006 9.019", "Ga -1.166 2.019 3.285", "As -1.158 2.006 5.744", "Ga 1.162 2.012 6.560", "As 1.158 2.006 9.019", "Ga -2.323 0.000 6.560", "As -2.316 0.000 9.019", "Ga 0.000 0.000 9.845", "As 0.000 0.000 12.302", "S 0.000 0.000 2.460"]}}, "path_r2SCAN": {"columns": ["strain_percent", "stress_GPa", "energy_meV_per_atom", "volume_change_percent", "strain_along_z_percent", "the_Ga–S_bond_that_stretches_most_ang", "gap_eV"], "rows": ["0.0 | 0.0 | 0.0 | 0.0 | 0.0 | 2.472 | 0.0", "1.4 | 0.38 | 0.4 | 0.0 | 0.0 | 2.473 | 0.0", "3.5 | 0.88 | 2.3 | -0.1 | 0.1 | 2.474 | 0.0", "7.0 | 1.53 | 8.4 | -0.3 | 0.3 | 2.476 | 0.0", "10.5 | 2.12 | 17.6 | -0.8 | 0.5 | 2.482 | 0.0", "14.0 | 2.64 | 29.6 | -1.2 | 0.7 | 2.492 | 0.0", "17.5 | 3.16 | 44.3 | -1.7 | 0.7 | 2.504 | 0.0", "21.0 | 3.64 | 61.6 | -2.2 | 0.6 | 2.521 | 0.0", "24.5 | 4.06 | 81.1 | -2.7 | 0.4 | 2.545 | 0.0", "28.0 | 4.42 | 102.7 | -3.1 | 0.3 | 2.572 | 0.0", "31.5 | 4.71 | 126.0 | -3.8 | 0.0 | 2.595 | 0.0", "35.0 | 4.99 | 150.8 | -4.4 | -0.4 | 2.618 | 0.0", "38.5 | 5.23 | 176.9 | -5.2 | -0.8 | 2.646 | 0.0", "40.2 | 5.28 | 190.3 | -5.6 | -0.9 | 2.74 | 0.0", "41.1 | 4.61 | 190.3 | -4.5 | 0.3 | 3.527 | 0.0"]}, "path_PBEsol_strain_percent_and_stress_GPa": "0.0 0.0; 1.4 0.34; 3.5 0.78; 7.0 1.4; 10.5 1.92; 14.0 2.33; 17.5 2.73; 21.0 3.09; 24.5 3.4; 28.0 3.63; 31.5 3.8; 35.0 3.86; 38.5 3.83; 42.0 3.66", "path_RPBE_strain_percent_and_stress_GPa": "0.0 0.0; 1.4 0.35; 3.5 0.84; 7.0 1.58; 10.5 2.17; 14.0 2.64; 17.5 3.02; 21.0 3.32; 24.5 3.57; 28.0 3.81; 31.5 4.04; 35.0 4.23; 35.9 4.24; 36.8 3.63", "at_the_highest_stress_r2SCAN": {"space_group": "Cm (8)", "stresses_xx_yy_zz_yz_xz_xy_GPa_tension_positive": [0.0, -0.01, -0.02, 0.0, 5.28, 0.0], "bonds_in_the_cell_with_their_lengths_unstrained_and_here_ang": ["1 Ga–S: 2.47 to 2.74", "2 Ga–As: 2.46 to 2.56", "2 Ga–As: 2.46 to 2.55", "1 Ga–S: 2.47 to 2.56", "3 Ga–As: 2.46 to 2.54", "4 Ga–As: 2.46 to 2.53", "1 Ga–As: 2.46 to 2.52", "4 more sets", "2 Ga–S: 2.47 to 2.44", "6 Ga–As: 2.46 to 2.43", "4 Ga–As: 2.46 to 2.42"], "structure": {"cell_ang": [[0.485, 4.118, 6.502], [0.485, -4.118, 6.502], [6.952, 0.0, 6.502]], "atoms_ang": ["Ga -0.134 0.000 -0.040", "Ga 3.477 0.000 3.320", "As 4.479 0.000 5.616", "Ga 0.191 -2.076 3.331", "As 1.297 -2.044 5.638", "Ga 3.648 -2.060 6.582", "As 4.784 -2.036 8.859", "Ga 0.191 2.076 3.331", "As 1.297 2.044 5.638", "Ga 3.648 2.060 6.582", "As 4.784 2.036 8.859", "Ga 0.379 0.000 6.586", "As 1.587 0.000 8.826", "Ga 3.902 0.000 9.857", "As 5.000 0.000 12.135", "S 1.082 0.000 2.415"]}}, "gaps_there_on_HSE06's_mesh_eV": {"HSE06": 0.0, "r2SCAN": 0.0}, "notes_on_the_results": {"doubts": ["HSE06's estimate is rough, since on its coarser k-mesh the same estimate of r²SCAN's own stress is 14% off.", "The peak is far out, so a distortion that the path forbids may well set in much earlier."]}, "run_times": ["r²SCAN relaxation of the crystal, in VASP, 2 runs (2 atoms): 92 to 220 s each on 16 vCPUs (AMD EPYC).", "r²SCAN relaxations of the crystal with its guest, in VASP (16 atoms): 1,834 s on 32 vCPUs (AMD EPYC).", "r²SCAN relaxation of the crystal, in VASP, 2 runs (16 atoms): 6,425 to 16,545 s each on 32 vCPUs (AMD EPYC).", "r²SCAN relaxations along the path, in VASP, 20 runs (16 atoms): 1,591 to 11,514 s each on 32 vCPUs (AMD EPYC, Intel Xeon).", "r²SCAN relaxations along the path, in VASP, 9 runs (2 atoms): 674 to 1,684 s each on 16 vCPUs (AMD EPYC).", "r²SCAN phonons and stiffness of the unstrained crystal, in VASP (32 atoms): 3,883 s on 32 vCPUs (AMD EPYC).", "r²SCAN phonons and stiffness of the strained crystal, in VASP (32 atoms): 16,834 s on 32 vCPUs (AMD EPYC).", "r²SCAN single point at the peak, and a trial of moments, in VASP (16 atoms): 4,317 s on 32 vCPUs (AMD EPYC).", "HSE06 single point at the peak, in VASP (16 atoms): 1,589 s on 32 vCPUs (Intel Xeon).", "r²SCAN single point at the peak, in VASP (16 atoms): 304 s on 32 vCPUs (Intel Xeon).", "PBEsol relaxation of the crystal, in VASP (16 atoms): 192 s on 32 vCPUs (AMD EPYC).", "PBEsol relaxations along the path, in VASP, 4 runs (16 atoms): 1,260 to 1,516 s each on 32 vCPUs (AMD EPYC).", "PBEsol relaxation of the crystal, in VASP (2 atoms): 13 s on 16 vCPUs (AMD EPYC).", "PBEsol relaxations along the path, in VASP (2 atoms): 571 s on 16 vCPUs (AMD EPYC).", "RPBE relaxation of the crystal, in VASP (16 atoms): 189 s on 32 vCPUs (AMD EPYC).", "RPBE relaxations along the path, in VASP, 6 runs (16 atoms): 1,223 to 3,380 s each on 32 vCPUs (AMD EPYC, Intel Xeon).", "RPBE relaxation of the crystal, in VASP (2 atoms): 30 s on 16 vCPUs (AMD EPYC).", "RPBE relaxations along the path, in VASP (2 atoms): 781 s on 16 vCPUs (AMD EPYC)."]}